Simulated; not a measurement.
{"property": "wetting of a surface by a metal: the energies of its first pseudomorphic layers", "metal": "Au", "substrate": "Ag(110)", "series": ["Whole layers on Ag(110), by the metal", "Whole layers of Au, by the substrate"], "slab": "The slab was cut from the bulk crystal, and its lowest 3 atoms are held. Its cell has 11 atoms.", "method": "Plane-wave PAW DFT, with a dipole correction, a 17×12 k-mesh shifted off Γ and 0.15 eV of Gaussian smearing, from which the energies are extrapolated to none. r²SCAN+rVV10 (cutoff 450 eV) chose the structures. PBEsol (420 eV), rev-vdW-DF2 (420 eV) and RPBE (420 eV) relaxed those again wherever they give a value, with no wider search. Each of these has its own lattice constant. In the DFT code each final energy had a search for lower electronic states with collinear spins, which doesn't try every magnetic order. There is no spin–orbit, zero-point or thermal term, and no vibrations were calculated. The free atom is in each method's lowest state, which needn't be the real atom's.", "search": "Each layer has one atom in the face's smallest cell. It was relaxed from each deep hollow of the best stack so far. The stacks of two and three were also built whole on the clean slab, with each layer in either of its two deepest places, and relaxed. Each method then relaxed the best again from a shifted start with no symmetry, while the other places may be saddles. The buried layer began as the first, with its atom and the substrate's top one swapped. The face's smallest cell allows nothing with a longer period, such as a slightly denser or looser layer, a dislocation, a ripple, or an alloy or antiferromagnetic order within a layer, any of which could lie lower. The clean face is unreconstructed too, which favours wetting where the real one reconstructs.", "definitions": "A layer's energy is the best stack's with it less the best without it, for each atom, over the unstrained bulk metal. If the first is negative, a whole layer is lower than large islands on this bare surface, so the metal wets it in equilibrium. If it's positive, this pseudomorphic layer alone doesn't wet.", "known_errors": "This method missed our own mark against measurements. In r²SCAN+rVV10 the first layer's sign gave the observed growth in 29 of 35 pairs, and wrongly said 'wets' in 1 and 'does not wet' in 5, while guessing that metals alone are wetted gets 29. Most of the latter misses are cobalt's. Real growth needn't be in equilibrium, and no nitride or carbide was among those pairs. On twelve of their own faces, metals' layers, which should be zero, were within 0.04 eV of it (about 1% of their cohesive energies). The smallest cell can hold a layer that isn't stable. ", "layers'_energies_over_the_bulk_metal_eV": {"layer 1": {"r²SCAN+rVV10": -0.12, "PBEsol": -0.08, "rev-vdW-DF2": -0.09, "RPBE": -0.12}, "layer 2": {"r²SCAN+rVV10": 0.02, "PBEsol": -0.01, "rev-vdW-DF2": 0.01, "RPBE": 0.0}, "layer 3": {"r²SCAN+rVV10": 0.03, "PBEsol": 0.02, "rev-vdW-DF2": 0.03, "RPBE": 0.03}}, "agreement_on_the_sign": {"layer 1": "all 4 methods agree", "layer 2": "too close to tell, as a value is within 0.04 eV of zero", "layer 3": "too close to tell, as a value is within 0.04 eV of zero"}, "first_layer's_change_of_the_surface_energy_J_per_m2": {"r²SCAN+rVV10": -0.16, "PBEsol": -0.11, "rev-vdW-DF2": -0.12, "RPBE": -0.15}, "first_layer's_binding_against_free_atoms_eV": {"r²SCAN+rVV10": 3.94, "PBEsol": 3.81, "rev-vdW-DF2": 3.46, "RPBE": 2.58}, "first_layer_buried_under_the_substrate's_top_layer_over_lying_on_it_eV": {"r²SCAN+rVV10": -0.08, "PBEsol": -0.09, "rev-vdW-DF2": -0.07, "RPBE": -0.05}, "free_atom's_unpaired_electrons": {"r²SCAN+rVV10": 1.0, "PBEsol": 1.0, "rev-vdW-DF2": 1.0, "RPBE": 1.0}, "bulk_metal_cohesive_energy_eV": {"r²SCAN+rVV10": 3.82, "PBEsol": 3.73, "rev-vdW-DF2": 3.37, "RPBE": 2.46}, "in_r²SCAN+rVV10": {"surface_cell_ang": [[2.883, 0.0], [0.0, 4.077]], "bulk_metal": "fcc, with a = 4.101 Å", "principal_strains_of_the_layers_percent": {"against its own fcc (110)": [-0.6, -0.6]}, "clean_slab": {"work_function_eV": 4.12}, "with 1 layer": {"neighbours_beneath_from_the_first_layer_up": ["4 Ag at 2.82 Å and 1 Ag at 2.83 Å, and straight above Ag at a depth of 2.83 Å"], "bader_charges_from_the_first_layer_up_e": [-0.22], "Hirshfeld_moments_from_the_first_layer_up_muB": [0.0], "top_layer's_d_band_centre_within_-10_to_8_eV_of_the_Fermi_level_eV": -3.58, "work_function_eV": 4.94, "atoms_ang": ["Ag 0.000 0.000 2.000", "Ag 1.441 2.038 3.441", "Ag 0.000 0.000 4.883", "Ag 1.441 2.038 6.326", "Ag 0.000 0.000 7.774", "Ag 1.441 2.038 9.214", "Ag 0.000 0.000 10.667", "Ag 1.441 2.038 12.101", "Ag 0.000 0.000 13.563", "Ag 1.441 2.038 14.967", "Ag 0.000 0.000 16.487", "Au 1.441 2.038 17.796"]}, "with 2 layers": {"neighbours_beneath_from_the_first_layer_up": ["4 Ag at 2.91 Å and 1 Ag at 2.92 Å, and straight above Ag at a depth of 2.92 Å", "2 Au at 2.82 Å, 1 Ag at 2.83 Å and 2 Au at 2.83 Å, and straight above Ag at a depth of 2.82 Å"], "bader_charges_from_the_first_layer_up_e": [-0.12, -0.07], "Hirshfeld_moments_from_the_first_layer_up_muB": [0.0, 0.0], "top_layer's_d_band_centre_within_-10_to_8_eV_of_the_Fermi_level_eV": -3.53, "work_function_eV": 4.96, "atoms_ang": ["Ag 0.000 0.000 2.000", "Ag 1.441 2.038 3.441", "Ag 0.000 0.000 4.883", "Ag 1.443 2.038 6.326", "Ag 0.003 0.000 7.765", "Ag 1.446 2.038 9.206", "Ag 0.006 0.000 10.646", "Ag 1.449 2.038 12.087", "Ag 0.009 0.000 13.526", "Ag 1.451 2.038 14.968", "Ag 0.010 0.000 16.383", "Au 1.453 2.038 17.886", "Au 2.896 4.077 19.208"]}, "with 3 layers": {"neighbours_beneath_from_the_first_layer_up": ["5 Ag at 2.86 Å, and straight above Ag at a depth of 2.86 Å", "4 Au at 2.95 Å and 1 Ag at 2.97 Å, and straight above Ag at a depth of 2.97 Å", "4 Au at 2.81 Å and 1 Au at 2.87 Å, and straight above Au at a depth of 2.87 Å"], "bader_charges_from_the_first_layer_up_e": [-0.14, -0.01, -0.04], "Hirshfeld_moments_from_the_first_layer_up_muB": [0.0, 0.0, 0.0], "top_layer's_d_band_centre_within_-10_to_8_eV_of_the_Fermi_level_eV": -3.49, "work_function_eV": 5.06, "atoms_ang": ["Ag 0.000 0.000 2.000", "Ag 1.441 2.038 3.441", "Ag 0.000 0.000 4.883", "Ag 1.442 2.038 6.327", "Ag 0.002 0.000 7.778", "Ag 1.444 2.038 9.216", "Ag 0.004 0.000 10.666", "Ag 1.447 2.038 12.105", "Ag 0.007 0.000 13.556", "Ag 1.450 2.038 14.983", "Ag 0.010 0.000 16.451", "Au 1.453 2.038 17.846", "Au 2.899 4.077 19.423", "Au 4.341 6.116 20.720"]}, "with the buried layer": {"top_atoms_ang": ["Ag 0.000 0.000 13.552", "Ag 1.441 2.038 14.975", "Au 0.000 0.000 16.493", "Ag 1.441 2.038 17.808"]}}, "run_times": ["r²SCAN+rVV10 relaxation of a bulk metal in the DFT code, 2 runs (1 atoms): 8 s each on 8 vCPUs (AMD EPYC).", "r²SCAN+rVV10 relaxation of a clean slab (11 atoms): 136 s on 16 vCPUs (AMD EPYC).", "r²SCAN+rVV10 relaxation of whole layers, with the search for lower states, in the DFT code, 17 runs (12 to 14 atoms): 158 to 509 s each on 8 vCPUs (AMD EPYC, AMD EPYC 9755, Intel Xeon).", "r²SCAN+rVV10 relaxation of whole layers from a shifted start, with no symmetry, in the DFT code, 5 runs (12 to 14 atoms): 78 to 205 s each on 8 vCPUs (AMD EPYC, AMD EPYC 9755).", "PBEsol relaxation of a bulk metal in the DFT code, 2 runs (1 atoms): 7 to 8 s each on 8 vCPUs (AMD EPYC).", "PBEsol relaxation of a clean slab (11 atoms): 12 s on 16 vCPUs (AMD EPYC).", "PBEsol relaxation of whole layers, with the search for lower states, in the DFT code, 4 runs (12 to 14 atoms): 58 to 101 s each on 8 vCPUs (AMD EPYC).", "PBEsol relaxation of whole layers from a shifted start, with no symmetry, in the DFT code, 4 runs (12 to 14 atoms): 46 to 66 s each on 8 vCPUs (AMD EPYC).", "rev-vdW-DF2 relaxation of a bulk metal in the DFT code, 2 runs (1 atoms): 6 to 7 s each on 8 vCPUs (AMD EPYC).", "rev-vdW-DF2 relaxation of a clean slab (11 atoms): 14 s on 16 vCPUs (AMD EPYC).", "rev-vdW-DF2 relaxation of whole layers, with the search for lower states, in the DFT code, 4 runs (12 to 14 atoms): 70 to 104 s each on 8 vCPUs (AMD EPYC).", "rev-vdW-DF2 relaxation of whole layers from a shifted start, with no symmetry, in the DFT code, 4 runs (12 to 14 atoms): 49 to 68 s each on 8 vCPUs (AMD EPYC).", "RPBE relaxation of a bulk metal in the DFT code, 2 runs (1 atoms): 7 to 8 s each on 8 vCPUs (AMD EPYC).", "RPBE relaxation of a clean slab (11 atoms): 14 s on 16 vCPUs (AMD EPYC).", "RPBE relaxation of whole layers, with the search for lower states, in the DFT code, 4 runs (12 to 14 atoms): 64 to 126 s each on 8 vCPUs (AMD EPYC).", "RPBE relaxation of whole layers from a shifted start, with no symmetry, in the DFT code, 4 runs (12 to 14 atoms): 51 to 168 s each on 8 vCPUs (AMD EPYC).", "r²SCAN+rVV10 single point of a clean slab, with the search for lower states, in the DFT code (11 atoms): 84 s on 16 vCPUs (AMD EPYC).", "r²SCAN+rVV10 states of a free atom in the DFT code (1 atoms): 21 s on 8 vCPUs (AMD EPYC).", "PBEsol single point of a clean slab, with the search for lower states, in the DFT code (11 atoms): 49 s on 16 vCPUs (AMD EPYC).", "PBEsol states of a free atom in the DFT code (1 atoms): 10 s on 8 vCPUs (AMD EPYC).", "rev-vdW-DF2 single point of a clean slab, with the search for lower states, in the DFT code (11 atoms): 51 s on 16 vCPUs (AMD EPYC).", "rev-vdW-DF2 states of a free atom in the DFT code (1 atoms): 17 s on 8 vCPUs (AMD EPYC).", "RPBE single point of a clean slab, with the search for lower states, in the DFT code (11 atoms): 44 s on 16 vCPUs (AMD EPYC).", "RPBE states of a free atom in the DFT code (1 atoms): 9 s on 8 vCPUs (AMD EPYC)."]}